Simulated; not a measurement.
{"property": "nucleation of a metal on a surface: a small cluster", "metal": "Ru", "atoms": 3, "substrate": "Ge(100)-(2×1), with one H on each dimer atom", "series": ["Ru clusters on Ge(100)-(2×1), with one H on each dimer atom, by the number of atoms", "Clusters of 3 atoms on Ge(100)-(2×1), with one H on each dimer atom, by the metal", "Clusters of 3 Ru atoms, by the substrate"], "slab": "The slab was cut from the bulk crystal, with 7 atomic layers and an H-capped back. The lowest 2 layers and their H are held. Its cell has 80 atoms.", "method": "Plane-wave PAW DFT, with a dipole correction, a 2×2 k-mesh shifted off Γ and 0.03 eV of Gaussian smearing, from which the energies are extrapolated to none. r²SCAN+rVV10 (cutoff 510 eV) chose the structures. PBEsol (510 eV) and rev-vdW-DF2 (510 eV) relaxed those again wherever they give a value, with no wider search. All are on r²SCAN+rVV10's lattice. In the DFT code each final energy had a search for lower electronic states with collinear spins, which doesn't try every magnetic order. There is no spin–orbit, zero-point or thermal term, and no vibrations were calculated. The free atom is in each method's lowest state, which needn't be the real atom's.", "search": "The learned potentials PET-MAD-S v1.6.0 and PET-OMat-S v1.0.0 (with D3) and a third one relaxed 594 random, grown and altered starts, some of them as deep as the lone adatom, and any that split or came within 4.3 Å of its periodic image was dropped. r²SCAN+rVV10 at 450 eV on a 1×1 k-mesh shifted off Γ began to relax 12 of their low structures, and went on with 4, of which 2 had the full settings. A potential also chose some of the relaxations' steps, but every structure here ends on DFT's own forces (at most 0.06 eV/Å, or 0.08 in the other relaxed methods). PBEsol's values for the lowest cluster of 3 are from another structure, which another search had chosen, and which is 0.19 eV lower in that method. The lone adatom was relaxed from a structure that another search had found.", "definitions": "On the learned potentials most of this metal's clusters break bonds of this surface, so flat and heaped ones aren't compared. The energies are of the lowest structure that was met by relaxing clusters onto the surface, and include any reaction, so the binding against free atoms is only a lower bound. A positive binding is a gain.", "known_errors": "This method missed our own marks against measurements. In r²SCAN+rVV10, dimers' binding on metals had a median error of 47% (0.09 eV; always guessing the measured median gives 34%), too strong in 6 of 14, with the right sign in 10 of 11 changes over 0.1 eV. Lone atoms' binding, nearly all on metals, had a median error of 26% (0.53 eV; always guessing the measured median gives 15%), too strong in 21 of 26, with the right sign in 48 of 62 changes over 0.1 eV. Whether the flat cluster of six is the lower gave the observed wetting in 50 of 59 pairs, and wrongly said 'wets' in 9 and 'does not wet' in 0, while guessing that metals alone are wetted gets 50. No nitride, silica or passivated face was among these. A search of twice the effort from another seed, on 5 random pairs of this sort, ended over 0.1 eV lower for 3 of 10 structures and as much higher for 1 (by at most 0.6 eV, or 4% of that one's binding against free atoms).", "doubts": ["Some of these results are doubtful; see the notes after them."], "energies_eV": {"binding per atom, against lone adatoms": {"r²SCAN+rVV10": 0.64, "PBEsol": 0.37, "rev-vdW-DF2": 0.19}, "energy per atom over the bulk metal": {"r²SCAN+rVV10": 1.74, "PBEsol": 1.56, "rev-vdW-DF2": 1.59}, "binding per atom, against free atoms": {"r²SCAN+rVV10": 4.93, "PBEsol": 6.21, "rev-vdW-DF2": 5.57}}, "agreement_on_the_sign": {"binding per atom, against lone adatoms": "all 3 methods agree"}, "structures_in_r²SCAN+rVV10": {"surface_cell_ang": [[11.31, 0.0], [0.0, 11.31]], "lowest": {"shape": "planar", "distances_between_neighbours_ang": [2.96, 3.23], "each_atom's_nearest_in_the_slab_ang": ["Ge 2.29, Ge 2.32, Ge 2.40, Ge 2.43", "H 1.61, H 1.61, Ge 2.34, Ge 2.49, Ge 2.51, Ge 2.52", "Ge 2.30, Ge 2.38, Ge 2.40, Ge 2.44"], "heights_over_the_clean_slab's_highest_atom_but_H_ang": [0.15, 1.01, -0.31], "slab_bonds_parted": {"Ge–Ge": 5, "Ge–H": 2}, "largest_move_of_a_slab_atom_but_H_ang": 2.02, "bader_charge_e": -0.85, "atoms'_Hirshfeld_moments_muB": [0.0, 0.0, 0.0], "moment_of_the_cell_muB": 0.0, "highest_filled_and_lowest_empty_level_on_the_mesh_from_the_vacuum_eV": [-5.09, -4.43], "binding_within_the_cluster_lifted_off_and_frozen_eV": 2.62, "binding_of_that_frozen_cluster_to_the_slab_eV": 12.17, "distance_to_its_periodic_image_ang": 7.8, "atoms_from_its_middle_ang": ["Ru -1.91 -0.72 -0.14", "Ru 0.27 1.49 0.73", "Ru 1.64 -0.77 -0.59"], "nearest_slab_atoms_ang": ["H 1.33 2.63 1.15", "H -0.52 2.43 1.78", "Ge -0.05 -0.96 1.16", "Ge 2.32 1.41 -0.39", "Ge -0.31 0.37 -1.41", "Ge 1.98 -1.27 -2.89", "Ge -2.23 -2.70 -1.46", "Ge -3.32 1.27 -0.09", "Ge -0.64 3.71 -0.06", "Ge 3.36 -2.73 -1.23", "Ge -3.63 -1.31 -2.99"]}}, "lone_adatom": {"binding_against_the_free_atom_eV": {"r²SCAN+rVV10": 4.3, "PBEsol": 5.84, "rev-vdW-DF2": 5.39}, "in_r²SCAN+rVV10": {"each_atom's_nearest_in_the_slab_ang": ["H 1.58, H 1.58, Ge 2.45, Ge 2.45, Ge 2.76, Ge 2.76, Ge 2.77, Ge 2.78"], "heights_over_the_clean_slab's_highest_atom_but_H_ang": [-0.43], "slab_bonds_parted": {"Ge–Ge": 1, "Ge–H": 2}, "largest_move_of_a_slab_atom_but_H_ang": 1.14, "bader_charge_e": -0.12, "atoms'_Hirshfeld_moments_muB": [0.0], "moment_of_the_cell_muB": 0.0, "highest_filled_and_lowest_empty_level_on_the_mesh_from_the_vacuum_eV": [-4.82, -4.39]}}, "free_atom's_unpaired_electrons": {"r²SCAN+rVV10": 4.0, "PBEsol": 4.0, "rev-vdW-DF2": 4.0, "HSE06+D3(BJ)": 4.0}, "bulk_metal_cohesive_energy_eV": {"r²SCAN+rVV10": 6.67, "PBEsol": 7.77, "rev-vdW-DF2": 7.16}, "clean_slab_in_r²SCAN+rVV10": {"band_edges_from_the_vacuum_on_a_2x2_mesh_through_Gamma_eV": [-4.9, -3.54]}, "other_runs": "Those of the lone adatom, the clean slab and the other references are in this pair's record of two atoms, and each smaller cluster's in its own.", "notes_on_the_results": {"doubts": ["An atom of the lowest cluster of 2 lies 1.2 Å below the slab's highest atom but H, and so in the surface or a hollow of it.", "On the learned potentials, bonds of the slab parted under 100% of the clusters of four that were let down on it. Such structures are many, so a lower one may well have been missed, for the lone adatom too."]}, "run_times": ["relaxations with a learned potential, and not DFT, 2 runs (83 atoms): 14 to 19 s each on one shared H100.", "search for a cluster's structures on the learned potential PET-MAD-S v1.6.0 (83 atoms): 1,962 s on 8 vCPUs (AMD EPYC).", "search for a cluster's structures on the learned potential PET-OMat-S v1.0.0 (83 atoms): 1,495 s on 8 vCPUs (AMD EPYC).", "r²SCAN+rVV10 points of a first look at a cluster, in the DFT code, 6 runs (83 atoms): 227 to 1,133 s each on 8 vCPUs (AMD EPYC, AMD EPYC 9755, Intel Xeon).", "r²SCAN+rVV10 points of a first look at a cluster (first steps chosen on PET-MAD-S v1.6.0, corrected to them), in the DFT code (83 atoms): 571 s on 8 vCPUs (AMD EPYC 9755).", "r²SCAN+rVV10 points of a first look at a cluster (first steps chosen on PET-OMat-S v1.0.0, corrected to them), in the DFT code (83 atoms): 627 s on 8 vCPUs (AMD EPYC 9755).", "r²SCAN+rVV10 points that relax a cluster (first steps chosen on PET-OMat-S v1.0.0, corrected to them), in the DFT code (83 atoms): 210 s on 8 vCPUs (AMD EPYC 9755).", "r²SCAN+rVV10 points that relax a cluster, in the DFT code (83 atoms): 48 s on 8 vCPUs (Intel Xeon).", "r²SCAN+rVV10 points that relax a cluster, with the search for lower states (first steps chosen on PET-OMat-S v1.0.0, corrected to them), in the DFT code (83 atoms): 977 s on 16 vCPUs (Intel Xeon).", "search for a cluster's structures at the lone adatom's depth, on the learned potential PET-MAD-S v1.6.0 (83 atoms): 170 s on 16 vCPUs (AMD EPYC).", "search for a cluster's structures at the lone adatom's depth, on the learned potential PET-OMat-S v1.0.0 (83 atoms): 110 s on 16 vCPUs (AMD EPYC).", "r²SCAN+rVV10 points of a first look at a cluster (first steps chosen on PET-MAD-S v1.6.0, corrected to them), in the DFT code, 2 runs (83 atoms): 24 to 26 s each on one H100.", "r²SCAN+rVV10 points of a first look at a cluster (first steps chosen on PET-OMat-S v1.0.0, corrected to them), in the DFT code, 2 runs (83 atoms): 24 to 27 s each on one H100.", "r²SCAN+rVV10 points that relax a cluster (first steps chosen on PET-MAD-S v1.6.0, corrected to them), in the DFT code (83 atoms): 25 s on one H100.", "r²SCAN+rVV10 points that relax a cluster (first steps chosen on PET-OMat-S v1.0.0, corrected to them), in the DFT code (83 atoms): 35 s on one H100.", "r²SCAN+rVV10 points that relax a cluster, with the search for lower states (first steps chosen on PET-MAD-S v1.6.0, corrected to them), in the DFT code (83 atoms): 36 s on one H100.", "PBEsol points that relax a cluster, with the search for lower states (first steps chosen on PET-MAD-S v1.6.0, corrected to them), in the DFT code (83 atoms): 59 s on one H100.", "rev-vdW-DF2 points that relax a cluster, with the search for lower states (first steps chosen on PET-MAD-S v1.6.0, corrected to them), in the DFT code (83 atoms): 34 s on one H100.", "r²SCAN+rVV10 single points of a cluster lifted off its slab, with the search for lower states, in the DFT code (3 atoms): 24 s on one H100."]}